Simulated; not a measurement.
{"reaction": "TaH2Cp2Cl + HCl → TaHCp2Cl2 + H2", "what": "Protolysis in the gas: the Cl of HCl takes the place of H on Ta, and that leaves with its H.", "abbreviations": {"Cp": "cyclopentadienyl, C5H5"}, "about": "One reaction of two uncharged molecules in the gas. The first is a precursor for atomic layer or chemical vapour deposition, a fragment of one or the product of its earlier exchanges, and the other a co-reactant, etchant, by-product or radical that it may meet. Such reactions run where doses overlap, and are only analogues of those on a surface. The reaction was listed by rule, so the same pair may react faster in another way, and its molecules may never have been made. Each is taken as a monomer, though some, such as BH3 and many of Al's, dimerise. Formulas show which atoms are joined, and no multiple bonds.", "method": {"program": "PySCF 2.15.1, in Gaussian basis sets with density fitting. Elements beyond Kr have scalar-relativistic core potentials, and lighter ones no relativity.", "search": "The learned potential OrbMol-v2 searched each molecule's shapes, conformers and spins. It sought the path from random guesses with the bonds half made, and by drawing the free molecules together, and followed each saddle down on both sides. Isomers of one complex are taken to interconvert freely.", "structures": "The lowest few forms of each molecule and the lowest path's saddles were relaxed in ωB97X-D3(BJ), in def2-TZVP with def2-SVP on C and H. So were that path's intermediates, and the reactants' complex and the deepest one where the potential binds them by over 34 kJ/mol, in one whole spin. That functional also gave the harmonic vibrations (by finite differences), the dipoles, the Mayer bond orders and the Hirshfeld charges, whose free atoms are spherical, spin-restricted Hartree–Fock ones.", "energies": "Single points on those structures in def2-TZVPD, with no counterpoise correction. ωB97M-V is the main method, and each molecule has the spin that is lowest in it. Open shells are unrestricted, and so is a singlet saddle, pair's complex or molecule with a partly filled d shell, where ωB97X-D3(BJ) finds that lower. Those states were tested for stability only in that functional, from which the others start. The d⁰ molecules of Cr, Ru and Os were tested too, unless a doubt says otherwise, but are taken as open shells only where all four functionals prefer that by 8 kJ/mol or more, since exact exchange favours it. Other singlet molecules are restricted and untested. r²SCAN has no exact exchange, and usually puts barriers too low. Spin–orbit coupling is left out, but for the levels of free O, OH and halogen atoms, which are from separate first-order PBE0 runs in our DFT code.", "thermal_terms": "Ideal gases at 1 bar, of rigid rotors with unscaled harmonic vibrations, each in one conformer. The entropy of modes under about 100 cm⁻¹ is damped by Grimme's formula. All the methods share these terms.", "rates": "Transition-state theory from the free reactants over each saddle, with Eckart's tunnelling. That is in series with their meeting, as hard spheres 5 Å across, and with the products' parting, by detailed balance with such a meeting (or for a single product, with its falling apart at kT/h). They're forward rates, in the limit of high pressure, with any complex in a steady state. An error of 10 kJ/mol changes one eightfold at 300 °C. The shared entropies' error can be tenfold too, and isn't in the spread."}, "known_errors": ["Against measurements on small molecules, ωB97M-V missed three of our five marks. Its reaction enthalpies are off by 7 kJ/mol on average (8%) in 27 cases with no transition metal, which passed, and by 20 (24%) in 14 with one, which missed. Its 16 rates of abstraction are off threefold on average, which passed. Its 12 other rates are off twentyfold, and their changes between like cases by 106%, which missed. The worst are its only two of transition metals: Ti(NMe2)4 with NH3 is ten million times too slow, for no known reason, and Fe(CO)4 with H2, which changes spin, 20,000 times too fast. Its 20 activation energies are off by 7 kJ/mol (42%), which missed. In that order CCSD(T), which lacks that Ti case, is off by 6%, 16%, elevenfold, eightfold and 21%. Four more cases have no calculated rate. Nearly all the rates are of silanes and germanes, and none is of Mo, W, Ru, Rh or Ir, nor of an exchange between centres, a silylation, an addition to an oxo or a transfer of O.", "In 47 random cases with a rate, most of them small, a separate search from other random starts gave one over ten times higher in 1 (2%), by 300,000 times, and over ten times lower in 2.", "DFT refines only the potential's lowest saddle for a stage, unless that fails. "], "molecules": {"TaH2Cp2Cl": {"spin": "singlet", "reacting_bonds": ["Ta–H 1.75 Å, order 0.92"], "charges_e": ["Ta +0.35"], "dipole_D": 5.29, "symmetry_number": 1}, "HCl": {"spin": "singlet", "reacting_bonds": ["H–Cl 1.28 Å, order 0.99"], "dipole_D": 1.26, "symmetry_number": 1}, "TaHCp2Cl2": {"search": "This form is from a further search, which made its ligands change places. It's 38 kJ/mol under the first search's in ωB97M-V, from which the path was sought.", "spin": "singlet", "reacting_bonds": ["Ta–Cl 2.49 Å, order 0.87"], "charges_e": ["Ta +0.43"], "dipole_D": 7.35, "symmetry_number": 1}, "H2": {"spin": "singlet", "reacting_bonds": ["H–H 0.76 Å, order 1.00"], "dipole_D": 0.0, "symmetry_number": 2}}, "reaction_enthalpy_at_298_K_kJ_mol": {"ωB97M-V": -74.2, "PW6B95-D3(BJ)": -83.1, "PBE0-D3(BJ)": -73.8, "r²SCAN-D4": -81.9, "range": "9.3 kJ/mol, 12% of their mean size", "signs": "agree"}, "of_which_zero_point_kJ_mol": -5.7, "reaction_entropy_at_298_K_J_mol_K": -21.9, "ωB97M-V_reaction_free_energy_at_1_bar_kJ_mol": {"100 °C": -66.0, "200 °C": -64.0, "300 °C": -62.2, "400 °C": -60.5}, "paths": [{"whole_spin": "singlet", "tries": 312, "path": "The lowest found. A lower one may exist.", "stages": [{"imaginary_mode_cm-1": "186i", "enthalpy_over_the_free_reactants_at_298_K_kJ_mol": {"ωB97M-V": 63.3, "PW6B95-D3(BJ)": 43.4, "PBE0-D3(BJ)": 53.5, "r²SCAN-D4": 44.2, "range": "19.9 kJ/mol, 39% of their mean size", "signs": "agree"}, "of_which_zero_point_kJ_mol": 9.0, "entropy_at_298_K_J_mol_K": -150.5, "parting": ["Ta–H 2.03 Å, order 0.32", "H–Cl 1.83 Å, order 0.20"], "forming": ["Ta–Cl 3.02 Å, order 0.47", "H–H 0.83 Å, order 0.60"], "other_bonds_between_the_two": ["Ta–H 2.15 Å, order 0.20"], "charge_on_the_first_reactants_atoms_e": 0.36, "structure_Å": "Ta 0.00 0.00 0.00; C 1.21 0.75 1.98; H 2.14 1.27 1.81; C -0.07 1.35 2.00; H -0.27 2.40 1.84; C -1.04 0.32 2.18; H -2.12 0.46 2.21; C -0.35 -0.91 2.30; H -0.82 -1.88 2.44; C 1.03 -0.66 2.11; H 1.83 -1.39 2.11; C -0.12 -1.36 -2.13; H 0.14 -0.93 -3.10; C 0.79 -1.97 -1.22; H 1.85 -2.14 -1.40; C 0.05 -2.39 -0.09; H 0.45 -2.95 0.75; C -1.30 -1.98 -0.27; H -2.13 -2.16 0.41; C -1.40 -1.37 -1.55; H -2.30 -0.92 -1.97; Cl -1.87 1.43 -0.57; H 0.40 0.72 -1.86; H 1.70 -0.01 -0.33; Cl 1.29 2.71 -0.36; H 0.72 1.37 -1.48"}], "lowest_complexes_found": [{"what": "the products' complex", "enthalpy_over_the_free_reactants_at_298_K_kJ_mol": {"ωB97M-V": -77.0, "PW6B95-D3(BJ)": -86.9, "PBE0-D3(BJ)": -74.5, "r²SCAN-D4": -82.0, "range": "12.4 kJ/mol, 15% of their mean size", "signs": "agree"}, "entropy_at_298_K_J_mol_K": -106.0, "parting": ["Ta–H 4.57 Å, order 0.00", "H–Cl 3.10 Å, order 0.00"], "forming": ["Ta–Cl 2.46 Å, order 0.96", "H–H 0.76 Å, order 0.98"], "charge_on_the_first_reactants_atoms_e": 0.3}, {"what": "the reactants' complex", "enthalpy_over_the_free_reactants_at_298_K_kJ_mol": {"ωB97M-V": -31.3, "PW6B95-D3(BJ)": -31.1, "PBE0-D3(BJ)": -35.0, "r²SCAN-D4": -33.3, "range": "3.9 kJ/mol, 12% of their mean size", "signs": "agree"}, "entropy_at_298_K_J_mol_K": -124.4, "parting": ["Ta–H 1.75 Å, order 0.92", "H–Cl 1.31 Å, order 0.90"], "forming": ["Ta–Cl 4.50 Å, order 0.00", "H–H 2.70 Å, order 0.00"], "charge_on_the_first_reactants_atoms_e": 0.09}]}], "rates": {"°C": [100, 200, 300, 400], "log10_rate_constant_cm3_per_molecule_and_s": {"ωB97M-V": [-23.1, -21.0, -19.7, -18.7], "PW6B95-D3(BJ)": [-20.3, -18.8, -17.8, -17.1], "PBE0-D3(BJ)": [-21.7, -20.0, -18.8, -17.9], "r²SCAN-D4": [-20.4, -18.9, -17.9, -17.2], "range": [2.8, 2.2, 1.9, 1.6]}, "ωB97M-V_log10_chance_per_collision": [-13.7, -11.7, -10.3, -9.4], "ωB97M-V_limited_at_300_°C_by": "a saddle", "ωB97M-V_tunnelling_factor_at_the_highest_saddle": [1.0, 1.0, 1.0, 1.0]}, "run_times": ["search over shapes, conformers and spins, with the learned potential OrbMol-v2, 4 runs (2 to 24 atoms): 10 to 236 s each on 4 vCPUs (AMD EPYC, Intel Xeon).", "ωB97X-D3(BJ) relaxations and vibrations, and single points in four functionals, in PySCF (24 atoms): 2,436 s on 8 vCPUs (AMD EPYC).", "ωB97X-D3(BJ) relaxations and vibrations, and single points in four functionals, in PySCF, 2 runs (2 atoms): 8 s each on 4 vCPUs (AMD EPYC).", "ωB97X-D3(BJ) relaxations and vibrations, and single points in four functionals, in PySCF, 3 runs (24 atoms): 3,418 to 5,004 s each on 16 vCPUs (AMD EPYC, Intel Xeon).", "search for a reaction's path, with the learned potential OrbMol-v2, 2 runs (26 atoms): 1,924 to 2,670 s each on 16 vCPUs (AMD EPYC).", "ωB97X-D3(BJ) saddle search and vibrations, and single points in four functionals, in PySCF (26 atoms): 2,818 s on 16 vCPUs (AMD EPYC).", "ωB97X-D3(BJ) relaxation of a complex, its vibrations, and single points in four functionals, in PySCF, 2 runs (26 atoms): 2,618 to 3,984 s each on 16 vCPUs (AMD EPYC).", "search for forms with the ligands in other places, with the learned potential OrbMol-v2 (24 atoms): 80 s on 4 vCPUs (AMD EPYC)."]}